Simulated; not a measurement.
{"series": "Local modes of C_O–C_O in α-Al₂O₃, by charge", "what_changes": "the charge", "about": "These values are gathered from the members' own records, and the series may have further members that aren't given here. A pair of members is compared in the methods that have both. The methods disagree on it if two put it in opposite orders, each by more than any stated margin, and it's otherwise too close to tell if one is within that margin. Signs are counted likewise. A percentage is null where the mean size is within the margin. Agreement between methods doesn't show that they're right.", "quantities": [{"quantity": "the harmonic wavenumber of the highest local vibrational mode of the defect's light atoms and their neighbours, in cm⁻¹", "methods_and_checks": ["Plane-wave PAW DFT in VASP, by finite displacements, in cells of 64 to 224 sites. Each method relaxes the defect itself, on one fixed lattice. A mode counts as local only outside the host's phonon bands, so a defect with none may still vibrate faster than one whose mode lies in a gap between them. Another method's value is for the mode that is highest in r²SCAN, though it may not be that method's own highest. It's r²SCAN's value times their ratio, which may be from a smaller cell or fewer k-points. A small v is a vacancy. For modes of heavier atoms, r²SCAN passed a check against 45 measured lines in semiconductors, with none in an oxide. It found no mode for one. Its harmonic values of the rest were 2.0% off on average and 9% at worst, and its changes between defects in one host were 8% off, with the right sign in 269 of the 270 that were over 3%. HSE06 was about 2% off, and PBEsol and RPBE 3 to 4% too low."], "members": [{"member": "-2", "note": "In r²SCAN it lies 15% above the host's phonon bands. The light atom with the largest share is C (57%), which is nearest to Al at 1.88 Å and C at 1.91 Å.", "r²SCAN": 1005.0, "HSE06": 1004.0, "PBEsol": 991.0, "RPBE": 1003.0}, {"member": "-1", "note": "In r²SCAN it lies 13% above the host's phonon bands. The light atom with the largest share is C (70%), which is nearest to C at 1.62 Å and Al at 1.91 Å.", "r²SCAN": 987.0, "HSE06": 987.0, "PBEsol": 973.0, "RPBE": 981.0}, {"member": "0", "note": "In r²SCAN it lies 35% above the host's phonon bands. The light atom with the largest share is C (51%), which is nearest to C at 1.44 Å and Al at 1.95 Å.", "r²SCAN": 1183.0, "HSE06": 1233.0, "PBEsol": 1203.0, "RPBE": 1186.0}, {"member": "+1", "note": "In r²SCAN it lies 74% above the host's phonon bands. The light atom with the largest share is C (51%), which is nearest to C at 1.33 Å and Al at 2.02 Å.", "r²SCAN": 1529.0, "HSE06": 1584.0, "PBEsol": 1510.0, "RPBE": 1498.0}, {"member": "+2", "note": "In r²SCAN it lies 112% above the host's phonon bands. The light atom with the largest share is C (50%), which is nearest to C at 1.25 Å and Al at 2.06 Å.", "r²SCAN": 1858.0, "HSE06": 1921.0, "PBEsol": 1800.0, "RPBE": 1795.0}], "agreement": {"margin": 10.0, "all methods": {"on_each_member's_sign": {"agree": 5, "disagree": 0}, "on_each_pair's_order": {"agree": 10, "disagree": 0}}, "HSE06 against r²SCAN": {"on_each_member's_sign": {"agree": 5, "disagree": 0}, "on_each_pair's_order": {"agree": 10, "disagree": 0}, "mean_difference": 33.4, "mean_absolute_difference_as_percent_of_the_mean_size": 2.6, "mean_absolute_difference_in_changes_between_members_as_percent_of_their_mean_size": 8.1}, "PBEsol against r²SCAN": {"on_each_member's_sign": {"agree": 5, "disagree": 0}, "on_each_pair's_order": {"agree": 10, "disagree": 0}, "mean_difference": -17.0, "mean_absolute_difference_as_percent_of_the_mean_size": 1.9, "mean_absolute_difference_in_changes_between_members_as_percent_of_their_mean_size": 7.1}, "RPBE against r²SCAN": {"on_each_member's_sign": {"agree": 5, "disagree": 0}, "on_each_pair's_order": {"agree": 10, "disagree": 0}, "mean_difference": -19.8, "mean_absolute_difference_as_percent_of_the_mean_size": 1.6, "mean_absolute_difference_in_changes_between_members_as_percent_of_their_mean_size": 7.1}}}]}